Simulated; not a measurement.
{"reaction": "CoCp(CO) + Cl2 → CoCpCl2(CO)", "what": "Oxidative addition in the gas: the metal inserts into the Cl–Cl bond of Cl2.", "abbreviations": {"Cp": "cyclopentadienyl, C5H5"}, "about": "One reaction of two uncharged molecules in the gas. The first is a precursor for atomic layer or chemical vapour deposition, a fragment of one or the product of its earlier exchanges, and the other a co-reactant, etchant, by-product or radical that it may meet. Such reactions run where doses overlap, and are only analogues of those on a surface. The reaction was listed by rule, so the same pair may react faster in another way, and its molecules may never have been made. Each is taken as a monomer, though some, such as BH3 and many of Al's, dimerise. Formulas show which atoms are joined, and no multiple bonds.", "method": {"program": "PySCF 2.15.1, in Gaussian basis sets with density fitting. Elements beyond Kr have scalar-relativistic core potentials, and lighter ones no relativity.", "search": "The learned potential OrbMol-v2 searched each molecule's shapes, conformers and spins. It sought the path from random guesses with the bonds half made, and by drawing the free molecules together, and followed each saddle down on both sides. Isomers of one complex are taken to interconvert freely.", "structures": "The lowest few forms of each molecule and the lowest path's saddles were relaxed in ωB97X-D3(BJ), in def2-TZVP with def2-SVP on C and H. So were that path's intermediates, and the reactants' complex and the deepest one where the potential binds them by over 34 kJ/mol, in one whole spin. That functional also gave the harmonic vibrations (by finite differences), the dipoles, the Mayer bond orders and the Hirshfeld charges, whose free atoms are spherical, spin-restricted Hartree–Fock ones. A structure that is marked as repeated is ωB97X-V's instead, as are its vibrations.", "energies": "Single points on those structures in def2-TZVPD, with no counterpoise correction. ωB97M-V is the main method, and each molecule has the spin that is lowest in it. Open shells are unrestricted, and so is a singlet saddle, pair's complex or molecule with a partly filled d shell, where ωB97X-D3(BJ) finds that lower. Those states were tested for stability only in that functional, from which the others start. The d⁰ molecules of Cr, Ru and Os were tested too, unless a doubt says otherwise, but are taken as open shells only where all four functionals prefer that by 8 kJ/mol or more, since exact exchange favours it. Other singlet molecules are restricted and untested. r²SCAN has no exact exchange, and usually puts barriers too low. Spin–orbit coupling is left out, but for the levels of free O, OH and halogen atoms, which are from separate first-order PBE0 runs in our DFT code.", "CCSD(T)": "On restricted Hartree–Fock orbitals with a frozen core, in def2-TZVPP, plus MP2's change on going to def2-QZVPP. It isn't extrapolated to a complete basis. Transition metals' outer s and p shells, and the d shells of Ga to Br and In to I, are correlated in these valence bases with no counterpoise correction, which overbinds their saddles and complexes (by up to 26 kJ/mol, or 39%, in a few tests in MP2).", "thermal_terms": "Ideal gases at 1 bar, of rigid rotors with unscaled harmonic vibrations, each in one conformer. The entropy of modes under about 100 cm⁻¹ is damped by Grimme's formula. All the methods share these terms."}, "known_errors": ["Against measurements on small molecules, ωB97M-V missed three of our five marks. Its reaction enthalpies are off by 7 kJ/mol on average (8%) in 27 cases with no transition metal, which passed, and by 20 (24%) in 14 with one, which missed. Its 16 rates of abstraction are off threefold on average, which passed. Its 12 other rates are off twentyfold, and their changes between like cases by 106%, which missed. The worst are its only two of transition metals: Ti(NMe2)4 with NH3 is ten million times too slow, for no known reason, and Fe(CO)4 with H2, which changes spin, 20,000 times too fast. Its 20 activation energies are off by 7 kJ/mol (42%), which missed. In that order CCSD(T), which lacks that Ti case, is off by 6%, 16%, elevenfold, eightfold and 21%. Four more cases have no calculated rate. Nearly all the rates are of silanes and germanes, and none is of Mo, W, Ru, Rh or Ir, nor of an exchange between centres, a silylation, an addition to an oxo or a transfer of O.", "In 47 random cases with a rate, most of them small, a separate search from other random starts gave one over ten times higher in 1 (2%), by 300,000 times, and over ten times lower in 2.", "DFT refines only the potential's lowest saddle for a stage, unless that fails. "], "molecules": {"CoCp(CO)": {"spin": "triplet", "charges_e": ["Co +0.15"], "dipole_D": 1.0, "symmetry_number": 1}, "Cl2": {"spin": "singlet", "reacting_bonds": ["Cl–Cl 1.98 Å, order 1.10"], "charges_e": ["Cl -0.00"], "dipole_D": 0.0, "symmetry_number": 2}, "CoCpCl2(CO)": {"spin": "singlet", "reacting_bonds": ["Co–Cl 2.20 Å, order 0.95"], "charges_e": ["Co +0.11"], "dipole_D": 7.02, "symmetry_number": 1}}, "the_parted_bond_in_the_product": "Cl–Cl 3.25 Å, order 0.00", "reaction_enthalpy_at_298_K_kJ_mol": {"ωB97M-V": -247.5, "PW6B95-D3(BJ)": -241.0, "PBE0-D3(BJ)": -236.7, "r²SCAN-D4": -292.8, "CCSD(T)": -296.9, "range": "60.2 kJ/mol, 23% of their mean size", "signs": "agree"}, "of_which_zero_point_kJ_mol": 10.2, "reaction_entropy_at_298_K_J_mol_K": -169.6, "ωB97M-V_reaction_free_energy_at_1_bar_kJ_mol": {"100 °C": -184.1, "200 °C": -166.9, "300 °C": -149.9, "400 °C": -133.0}, "paths": [{"whole_spin": "singlet", "tries": 88, "path": "The lowest found, which DFT didn't confirm whole, so it has no rate. A lower one may exist.", "stages": [{"no_saddle_in_DFT": "The potential has one between the reactants' complex and the product. DFT converged one from it, but its descents didn't reach those minima.", "electronic_energy_of_the_potentials_saddle_over_the_free_reactants_kJ_mol": {"ωB97M-V": -90.8, "PW6B95-D3(BJ)": -100.7, "PBE0-D3(BJ)": -99.0, "r²SCAN-D4": -140.5, "range": "49.7 kJ/mol, 46% of their mean size", "signs": "agree"}}]}, {"whole_spin": "triplet", "tries": 176, "path": "The lowest found, which DFT didn't confirm whole, so it has no rate. A lower one may exist.", "stages": [{"repeated": "So it was repeated in ωB97X-V, which gave any structure and vibrations here.", "no_saddle_in_DFT": "The potential has one between the reactants' complex and the product. DFT converged no saddle from it.", "electronic_energy_of_the_potentials_saddle_over_the_free_reactants_kJ_mol": {"ωB97M-V": -26.3, "PW6B95-D3(BJ)": -47.1, "PBE0-D3(BJ)": -49.8, "r²SCAN-D4": -86.1, "range": "59.8 kJ/mol, 114% of their mean size", "signs": "agree"}}]}], "doubts": ["Some of these results are doubtful; see the notes after them."], "notes_on_the_results": {"doubts": ["CCSD(T) is unsure for CoCpCl2(CO), whose T1 diagnostic is 0.046."]}, "run_times": ["search over shapes, conformers and spins, with the learned potential OrbMol-v2, 3 runs (2 to 15 atoms): 12 to 102 s each on 4 vCPUs (AMD EPYC).", "ωB97X-D3(BJ) relaxations and vibrations, and single points in four functionals, in PySCF (13 atoms): 1,400 s on 8 vCPUs (AMD EPYC).", "ωB97X-D3(BJ) relaxations and vibrations, and single points in four functionals, in PySCF (2 atoms): 15 s on 4 vCPUs (Intel Xeon).", "ωB97X-D3(BJ) relaxations and vibrations, and single points in four functionals, in PySCF (15 atoms): 5,693 s on 16 vCPUs (Intel Xeon).", "search for a reaction's path, with the learned potential OrbMol-v2, 3 runs (15 atoms): 385 to 691 s each on 16 vCPUs (AMD EPYC).", "ωB97X-D3(BJ) saddle search and vibrations, and single points in four functionals, in PySCF, 2 runs (15 atoms): 4,344 to 25,272 s each on 8 vCPUs (AMD EPYC).", "ωB97X-V saddle search and vibrations, and single points in four functionals, in PySCF (15 atoms): 14,314 s on 32 vCPUs (AMD EPYC).", "ωB97X-D3(BJ) relaxation of a complex, in PySCF (15 atoms): 2,448 s on 8 vCPUs (AMD EPYC).", "CCSD(T) in a triple-zeta basis, and MP2 in that and a quadruple-zeta one, in PySCF, 2 runs (13 to 15 atoms): 7,854 to 19,295 s each on 32 vCPUs (Intel Xeon).", "CCSD(T) in a triple-zeta basis, and MP2 in that and a quadruple-zeta one, in PySCF (2 atoms): 20 s on 4 vCPUs (AMD EPYC)."]}